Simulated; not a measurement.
{"series": "The (0001) films of Ti (hcp)", "what_changes": "the thickness", "about": "These values are gathered from the members' own records, and the series may have further members that aren't given here. A pair of members is compared in the methods that have both. The methods disagree on it if two put it in opposite orders, each by more than any stated margin, and it's otherwise too close to tell if one is within that margin. Signs are counted likewise. A percentage is null where the mean size is within the margin. Agreement between methods doesn't show that they're right.", "quantities": [{"quantity": "the ballistic conductance per area along [11-20], in 1/(fΩ m²)", "methods_and_checks": ["Plane-wave DFT in VASP, for perfect, free-standing cuts through the crystal, relaxed in r²SCAN in their shortest repeat, and scaled to each other method's lattice. Sizes are nominal. The ballistic conductance counts the open channels at 300 K, and isn't a resistivity. It hasn't been checked against measurements."], "members": [{"member": "0.23 nm, of Ti", "note": "It has moments in r²SCAN, unlike the bulk in these runs. r²SCAN tends to overestimate a metal's moments, so they may be too large or spurious.", "r²SCAN": 1.68, "PBEsol": 1.89, "RPBE": 1.72}, {"member": "0.46 nm, of Ti2", "note": "It has moments in r²SCAN, unlike the bulk in these runs. r²SCAN tends to overestimate a metal's moments, so they may be too large or spurious.", "r²SCAN": 0.421, "PBEsol": 1.48, "RPBE": 0.503}, {"member": "0.70 nm, of Ti3", "note": "It has moments in r²SCAN, unlike the bulk in these runs. r²SCAN tends to overestimate a metal's moments, so they may be too large or spurious. The methods differ by over half on the largest moment, which is part of their spread.", "r²SCAN": 0.775, "PBEsol": 1.17, "RPBE": 1.04}, {"member": "0.93 nm, of Ti4", "note": "The density hadn't fully settled in the relaxation's last step, so the structure and the moments that are listed with it are less sure. It has moments in r²SCAN, unlike the bulk in these runs. r²SCAN tends to overestimate a metal's moments, so they may be too large or spurious. The methods differ by over half on the largest moment, which is part of their spread. In r²SCAN the conductance changes by over half within 0.1 eV of the chemical potential, so a small error in the levels would move it much.", "r²SCAN": 0.488, "PBEsol": 1.02, "RPBE": 0.788}, {"member": "1.16 nm, of Ti5", "note": "It has moments in r²SCAN, unlike the bulk in these runs. r²SCAN tends to overestimate a metal's moments, so they may be too large or spurious. The methods differ by over half on the largest moment, which is part of their spread.", "r²SCAN": 0.509, "PBEsol": 0.966, "RPBE": 0.571}, {"member": "1.39 nm, of Ti6", "note": "It has moments in r²SCAN, unlike the bulk in these runs. r²SCAN tends to overestimate a metal's moments, so they may be too large or spurious. The methods differ by over half on the largest moment, which is part of their spread.", "r²SCAN": 0.552, "PBEsol": 0.893, "RPBE": 0.629}, {"member": "1.86 nm, of Ti8", "note": "It has moments in r²SCAN, unlike the bulk in these runs. r²SCAN tends to overestimate a metal's moments, so they may be too large or spurious. The methods differ by over half on the largest moment, which is part of their spread.", "r²SCAN": 0.55, "PBEsol": 0.842, "RPBE": 0.596}, {"member": "2.32 nm, of Ti10", "note": "It has moments in r²SCAN, unlike the bulk in these runs. r²SCAN tends to overestimate a metal's moments, so they may be too large or spurious. The methods differ by over half on the largest moment, which is part of their spread.", "r²SCAN": 0.576, "PBEsol": 0.794, "RPBE": 0.606}, {"member": "3.01 nm, of Ti13", "note": "It has moments in r²SCAN, unlike the bulk in these runs. r²SCAN tends to overestimate a metal's moments, so they may be too large or spurious. The methods differ by over half on the largest moment, which is part of their spread.", "r²SCAN": 0.578, "PBEsol": 0.746, "RPBE": 0.604}, {"member": "3.94 nm, of Ti17", "note": "It has moments in r²SCAN, unlike the bulk in these runs. r²SCAN tends to overestimate a metal's moments, so they may be too large or spurious. The methods differ by over half on the largest moment, which is part of their spread. In PBEsol two starts ended in different states of the spins. ", "r²SCAN": 0.582, "PBEsol": 0.714, "RPBE": 0.603}, {"member": "5.10 nm, of Ti22", "note": "It has moments in r²SCAN, unlike the bulk in these runs. r²SCAN tends to overestimate a metal's moments, so they may be too large or spurious. The methods differ by over half on the largest moment, which is part of their spread.", "r²SCAN": 0.587, "PBEsol": 0.698, "RPBE": 0.603}], "agreement": {"margin": 0.02, "all methods": {"on_each_member's_sign": {"agree": 11, "disagree": 0}, "on_each_pair's_order": {"agree": 18, "disagree": 30, "too_close_to_tell": 7}}, "PBEsol against r²SCAN": {"on_each_member's_sign": {"agree": 11, "disagree": 0}, "on_each_pair's_order": {"agree": 18, "disagree": 30, "too_close_to_tell": 7}, "mean_difference": 0.356, "mean_absolute_difference_as_percent_of_the_mean_size": 53.6, "mean_absolute_difference_in_changes_between_members_as_percent_of_their_mean_size": 99.1}, "RPBE against r²SCAN": {"on_each_member's_sign": {"agree": 11, "disagree": 0}, "on_each_pair's_order": {"agree": 33, "disagree": 11, "too_close_to_tell": 11}, "mean_difference": 0.0877, "mean_absolute_difference_as_percent_of_the_mean_size": 13.2, "mean_absolute_difference_in_changes_between_members_as_percent_of_their_mean_size": 34.5}}}, {"quantity": "the ballistic conductance per area along [1-100], in 1/(fΩ m²)", "methods_and_checks": ["Plane-wave DFT in VASP, for perfect, free-standing cuts through the crystal, relaxed in r²SCAN in their shortest repeat, and scaled to each other method's lattice. Sizes are nominal. The ballistic conductance counts the open channels at 300 K, and isn't a resistivity. It hasn't been checked against measurements."], "members": [{"member": "0.23 nm, of Ti", "note": "It has moments in r²SCAN, unlike the bulk in these runs. r²SCAN tends to overestimate a metal's moments, so they may be too large or spurious.", "r²SCAN": 1.67, "PBEsol": 1.88, "RPBE": 1.71}, {"member": "0.46 nm, of Ti2", "note": "It has moments in r²SCAN, unlike the bulk in these runs. r²SCAN tends to overestimate a metal's moments, so they may be too large or spurious.", "r²SCAN": 0.42, "PBEsol": 1.45, "RPBE": 0.505}, {"member": "0.70 nm, of Ti3", "note": "It has moments in r²SCAN, unlike the bulk in these runs. r²SCAN tends to overestimate a metal's moments, so they may be too large or spurious. The methods differ by over half on the largest moment, which is part of their spread.", "r²SCAN": 0.782, "PBEsol": 1.13, "RPBE": 1.02}, {"member": "0.93 nm, of Ti4", "note": "The density hadn't fully settled in the relaxation's last step, so the structure and the moments that are listed with it are less sure. It has moments in r²SCAN, unlike the bulk in these runs. r²SCAN tends to overestimate a metal's moments, so they may be too large or spurious. The methods differ by over half on the largest moment, which is part of their spread. In r²SCAN the conductance changes by over half within 0.1 eV of the chemical potential, so a small error in the levels would move it much.", "r²SCAN": 0.482, "PBEsol": 1.0, "RPBE": 0.782}, {"member": "1.16 nm, of Ti5", "note": "It has moments in r²SCAN, unlike the bulk in these runs. r²SCAN tends to overestimate a metal's moments, so they may be too large or spurious. The methods differ by over half on the largest moment, which is part of their spread.", "r²SCAN": 0.497, "PBEsol": 0.932, "RPBE": 0.557}, {"member": "1.39 nm, of Ti6", "note": "It has moments in r²SCAN, unlike the bulk in these runs. r²SCAN tends to overestimate a metal's moments, so they may be too large or spurious. The methods differ by over half on the largest moment, which is part of their spread.", "r²SCAN": 0.545, "PBEsol": 0.87, "RPBE": 0.622}, {"member": "1.86 nm, of Ti8", "note": "It has moments in r²SCAN, unlike the bulk in these runs. r²SCAN tends to overestimate a metal's moments, so they may be too large or spurious. The methods differ by over half on the largest moment, which is part of their spread.", "r²SCAN": 0.54, "PBEsol": 0.825, "RPBE": 0.588}, {"member": "2.32 nm, of Ti10", "note": "It has moments in r²SCAN, unlike the bulk in these runs. r²SCAN tends to overestimate a metal's moments, so they may be too large or spurious. The methods differ by over half on the largest moment, which is part of their spread.", "r²SCAN": 0.565, "PBEsol": 0.778, "RPBE": 0.598}, {"member": "3.01 nm, of Ti13", "note": "It has moments in r²SCAN, unlike the bulk in these runs. r²SCAN tends to overestimate a metal's moments, so they may be too large or spurious. The methods differ by over half on the largest moment, which is part of their spread.", "r²SCAN": 0.566, "PBEsol": 0.727, "RPBE": 0.593}, {"member": "3.94 nm, of Ti17", "note": "It has moments in r²SCAN, unlike the bulk in these runs. r²SCAN tends to overestimate a metal's moments, so they may be too large or spurious. The methods differ by over half on the largest moment, which is part of their spread. In PBEsol two starts ended in different states of the spins. ", "r²SCAN": 0.571, "PBEsol": 0.695, "RPBE": 0.592}, {"member": "5.10 nm, of Ti22", "note": "It has moments in r²SCAN, unlike the bulk in these runs. r²SCAN tends to overestimate a metal's moments, so they may be too large or spurious. The methods differ by over half on the largest moment, which is part of their spread.", "r²SCAN": 0.576, "PBEsol": 0.678, "RPBE": 0.593}], "agreement": {"margin": 0.02, "all methods": {"on_each_member's_sign": {"agree": 11, "disagree": 0}, "on_each_pair's_order": {"agree": 18, "disagree": 28, "too_close_to_tell": 9}}, "PBEsol against r²SCAN": {"on_each_member's_sign": {"agree": 11, "disagree": 0}, "on_each_pair's_order": {"agree": 18, "disagree": 28, "too_close_to_tell": 9}, "mean_difference": 0.341, "mean_absolute_difference_as_percent_of_the_mean_size": 52.0, "mean_absolute_difference_in_changes_between_members_as_percent_of_their_mean_size": 95.6}, "RPBE against r²SCAN": {"on_each_member's_sign": {"agree": 11, "disagree": 0}, "on_each_pair's_order": {"agree": 33, "disagree": 9, "too_close_to_tell": 13}, "mean_difference": 0.086, "mean_absolute_difference_as_percent_of_the_mean_size": 13.1, "mean_absolute_difference_in_changes_between_members_as_percent_of_their_mean_size": 33.0}}}, {"quantity": "the excess energy over the bulk and any surplus element, for the nominal surface, as a mean of both faces, in J/m²", "methods_and_checks": ["Plane-wave DFT in VASP, for perfect, free-standing cuts through the crystal, relaxed in r²SCAN in their shortest repeat, and scaled to each other method's lattice. Sizes are nominal. The ballistic conductance counts the open channels at 300 K, and isn't a resistivity. It hasn't been checked against measurements."], "members": [{"member": "0.23 nm, of Ti", "note": "It has moments in r²SCAN, unlike the bulk in these runs. r²SCAN tends to overestimate a metal's moments, so they may be too large or spurious.", "r²SCAN": 2.18, "PBEsol": 2.41, "RPBE": 1.97}, {"member": "0.46 nm, of Ti2", "note": "It has moments in r²SCAN, unlike the bulk in these runs. r²SCAN tends to overestimate a metal's moments, so they may be too large or spurious.", "r²SCAN": 1.81, "PBEsol": 2.07, "RPBE": 1.66}, {"member": "0.70 nm, of Ti3", "note": "It has moments in r²SCAN, unlike the bulk in these runs. r²SCAN tends to overestimate a metal's moments, so they may be too large or spurious. The methods differ by over half on the largest moment, which is part of their spread.", "r²SCAN": 2.03, "PBEsol": 2.19, "RPBE": 1.83}, {"member": "0.93 nm, of Ti4", "note": "The density hadn't fully settled in the relaxation's last step, so the structure and the moments that are listed with it are less sure. It has moments in r²SCAN, unlike the bulk in these runs. r²SCAN tends to overestimate a metal's moments, so they may be too large or spurious. The methods differ by over half on the largest moment, which is part of their spread. In r²SCAN the conductance changes by over half within 0.1 eV of the chemical potential, so a small error in the levels would move it much.", "r²SCAN": 1.98, "PBEsol": 2.17, "RPBE": 1.79}, {"member": "1.16 nm, of Ti5", "note": "It has moments in r²SCAN, unlike the bulk in these runs. r²SCAN tends to overestimate a metal's moments, so they may be too large or spurious. The methods differ by over half on the largest moment, which is part of their spread.", "r²SCAN": 1.98, "PBEsol": 2.16, "RPBE": 1.79}, {"member": "1.39 nm, of Ti6", "note": "It has moments in r²SCAN, unlike the bulk in these runs. r²SCAN tends to overestimate a metal's moments, so they may be too large or spurious. The methods differ by over half on the largest moment, which is part of their spread.", "r²SCAN": 1.98, "PBEsol": 2.17, "RPBE": 1.8}, {"member": "1.86 nm, of Ti8", "note": "It has moments in r²SCAN, unlike the bulk in these runs. r²SCAN tends to overestimate a metal's moments, so they may be too large or spurious. The methods differ by over half on the largest moment, which is part of their spread.", "r²SCAN": 1.98, "PBEsol": 2.18, "RPBE": 1.79}, {"member": "2.32 nm, of Ti10", "note": "It has moments in r²SCAN, unlike the bulk in these runs. r²SCAN tends to overestimate a metal's moments, so they may be too large or spurious. The methods differ by over half on the largest moment, which is part of their spread.", "r²SCAN": 1.98, "PBEsol": 2.17, "RPBE": 1.79}, {"member": "3.01 nm, of Ti13", "note": "It has moments in r²SCAN, unlike the bulk in these runs. r²SCAN tends to overestimate a metal's moments, so they may be too large or spurious. The methods differ by over half on the largest moment, which is part of their spread.", "r²SCAN": 1.98, "PBEsol": 2.17, "RPBE": 1.79}, {"member": "3.94 nm, of Ti17", "note": "It has moments in r²SCAN, unlike the bulk in these runs. r²SCAN tends to overestimate a metal's moments, so they may be too large or spurious. The methods differ by over half on the largest moment, which is part of their spread. In PBEsol two starts ended in different states of the spins. ", "r²SCAN": 1.98, "PBEsol": 2.17, "RPBE": 1.79}, {"member": "5.10 nm, of Ti22", "note": "It has moments in r²SCAN, unlike the bulk in these runs. r²SCAN tends to overestimate a metal's moments, so they may be too large or spurious. The methods differ by over half on the largest moment, which is part of their spread.", "r²SCAN": 1.98, "PBEsol": 2.17, "RPBE": 1.79}], "agreement": {"margin": 0.03, "all methods": {"on_each_member's_sign": {"agree": 11, "disagree": 0}, "on_each_pair's_order": {"agree": 19, "disagree": 0, "too_close_to_tell": 36}}, "PBEsol against r²SCAN": {"on_each_member's_sign": {"agree": 11, "disagree": 0}, "on_each_pair's_order": {"agree": 19, "disagree": 0, "too_close_to_tell": 36}, "mean_difference": 0.197, "mean_absolute_difference_as_percent_of_the_mean_size": 9.9, "mean_absolute_difference_in_changes_between_members_as_percent_of_their_mean_size": 35.6}, "RPBE against r²SCAN": {"on_each_member's_sign": {"agree": 11, "disagree": 0}, "on_each_pair's_order": {"agree": 26, "disagree": 0, "too_close_to_tell": 29}, "mean_difference": -0.188, "mean_absolute_difference_as_percent_of_the_mean_size": 9.5, "mean_absolute_difference_in_changes_between_members_as_percent_of_their_mean_size": 18.5}}}]}